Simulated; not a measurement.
{"property": "local vibrational modes of a defect", "host": "In₀.₅Ga₀.₅As, with In and Ga in alternate (001) planes (the real alloy is mostly random)", "formula": "InGaAs2", "defect": "Si on a site of In paired with a vacancy of Ga", "symbol": "Si_In–v_Ga", "charge": "-1", "method": "Plane-wave PAW DFT in VASP 6.6.1, in the meta-GGA r²SCAN, was to relax the defect in a supercell, of 64 sites with a 2×2×2 k-mesh, and find its modes by finite displacements. The form and spin that it starts from were the lowest at this charge in HSE06, in a search of many sites, shapes and spins in our DFT code, on an earlier build, in which this charge is stable for some Fermi levels. That leaves out states whose carrier spreads into the host's bands. Such a search misses a lower form in about 4% of cases.", "no_result_in_r²SCAN_in_that_cell": "Its highest filled level and its lowest empty one nearly coincide. So it has no wavenumbers here, which doesn't show that the real defect lacks local modes.", "run_times": ["r²SCAN relaxation, force constants and local modes, in VASP, with no result: 1,597 s on 32 vCPUs (Intel Xeon)."]}